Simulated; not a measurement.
{"formula": "Sc3RhGa5", "space_group": "Amm2", "property": "plasma frequency and Fermi velocity", "method": {"name": "r²SCAN", "program": "The DFT code and BoltzTraP2 26.3.1", "known_error": "In our tests on 28 metals, its plasma frequencies missed the measured ones by 13% in the median and were mostly too high, most of all in the magnets Fe and FeSn, at 1.7 and 2.6 times the measured."}, "notes": ["BoltzTraP2 interpolated the bands from 1507 irreducible k-points. The sums over the Fermi surface are at 300 K, without spin–orbit coupling. The plasma frequency is Drude's, unscreened. All electrons are taken to have one mean free path λ, which isn't calculated. Correlations that make electrons heavier are left out."], "structure": {"cell": {"a": 4.126, "b": 11.819, "c": 6.423}, "sites": [["Sc", "2a", 0, 0, 0], ["Sc", "4d", 0, 0.2139, 0.3352], ["Rh", "2b", 0.5, 0, 0.3143], ["Ga", "2a", 0, 0, 0.5331], ["Ga", "4e", 0.5, 0.1307, 0.65], ["Ga", "4e", 0.5, 0.1587, 0.0497]], "relaxed_in": "r²SCAN", "starting_structure": "a guess, made by putting other elements into another crystal's structure, and relaxing or resizing it with learned potentials"}, "values": {"plasma_frequency_eV": 2.66, "rms_fermi_velocity_1e5_m_per_s": 3.64, "resistivity_times_mean_free_path_1e-16_ohm_m2": 26.9, "lowest_plasma_frequency_eV": 1.95, "highest_plasma_frequency_eV": 3.53, "resistivity_times_mean_free_path_along_best_axis_1e-16_ohm_m2": 16.9, "resistivity_times_mean_free_path_along_worst_axis_1e-16_ohm_m2": 41.6}, "ground_state": {"method": "r²SCAN", "program": "dft", "energy_above_hull_meV_per_atom": 63, "magnetic_order": "none"}, "notes_on_the_results": {"notes": ["The plasma frequency is 3.53 eV along a, 2.21 along b and 1.95 along c, with a root mean square of 2.66. On their own k-mesh, these sums have 0.36 states per eV and atom at the Fermi level.", "The resistivity times λ is 16.9 × 10⁻¹⁶ Ω m² along a, 35.5 along b and 41.6 along c, with a harmonic mean of 26.9.", "The remaining notes are on the crystal's structure and ground state.", "The crystal lies 63 meV per atom above another structure of this formula, one built by analogy with a form of Lu₃CoGa₅, in space group P-62m."]}, "run_times": {"this_property": ["r²SCAN single point with band energies (9 atoms, 288 k-points, bands at 92 k-points): 31 s on 4 vCPUs (Intel Xeon).", "r²SCAN single point with band energies, 6 runs (9 atoms, 288 k-points): from 9 s (bands at 320 k-points) to 65 s (bands at 1,507 k-points) on 16 vCPUs, summing to 2.5 min.", "BoltzTraP2, band interpolation and Boltzmann transport, 4 runs (9 atoms): from 4 s (4 bands, 92 irreducible k-points) to 10 s (5 bands, 1,507 irreducible k-points) on 4 vCPUs (AMD EPYC), summing to 23 s.", "Together these used 43 vCPU-minutes."]}}